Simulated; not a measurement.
{"series": "Pairs of a vacancy of O with a defect on a site of O in bixbyite Sc2O3, at the charge -1", "what_changes": "the partner", "about": "These values are gathered from the members' own records, and the series may have further members that aren't given here. A pair of members is compared in the methods that have both. The methods disagree on it if two put it in opposite orders, each by more than any stated margin, and it's otherwise too close to tell if one is within that margin. Signs are counted likewise. A percentage is null where the mean size is within the margin. Agreement between methods doesn't show that they're right.", "quantities": [{"quantity": "the relaxation volume with the Fermi level tied to the valence band's edge, in Å³", "methods_and_checks": ["Plane-wave PAW DFT, from supercells' stresses, with each method on its own lattice. Against measurements, and as a share of their mean size, HSE06 missed the volumes of 12 dopants in Si, Ge, GaAs and diamond by 20% on average, the pressure shifts of 16 levels in Si, Ge, GaAs and InP by 19%, and the traceless dipoles of 6 defects in Si and diamond by 26%, with every clear sign right. Most of those levels' shifts are largely the band's own. No other host was checked, and so no oxide or nitride."], "members": [{"member": "F on a site of O", "HSE06": 6.0, "DD-r²SCAN": 5.6, "r²SCAN": 5.7}, {"member": "N on a site of O", "HSE06": 3.3, "DD-r²SCAN": 3.3, "r²SCAN": 3.3}, {"member": "a vacancy of O", "HSE06": 1.5, "DD-r²SCAN": 1.5, "r²SCAN": 1.7}], "agreement": {"margin": 0.7, "all methods": {"on_each_member's_sign": {"agree": 3, "disagree": 0}, "on_each_pair's_order": {"agree": 3, "disagree": 0}}, "DD-r²SCAN against HSE06": {"on_each_member's_sign": {"agree": 3, "disagree": 0}, "on_each_pair's_order": {"agree": 3, "disagree": 0}, "mean_difference": -0.133, "mean_absolute_difference_as_percent_of_the_mean_size": 3.7, "mean_absolute_difference_in_changes_between_members_as_percent_of_their_mean_size": 8.9}, "r²SCAN against HSE06": {"on_each_member's_sign": {"agree": 3, "disagree": 0}, "on_each_pair's_order": {"agree": 3, "disagree": 0}, "mean_difference": -0.0333, "mean_absolute_difference_as_percent_of_the_mean_size": 4.6, "mean_absolute_difference_in_changes_between_members_as_percent_of_their_mean_size": 11.1}}}]}